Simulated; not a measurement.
{"formula": "CuInAt4", "space_group": "I-4", "property": "relaxed structure and formation energy", "method": {"name": "r²SCAN+rVV10", "program": "our DFT code", "known_error": "On compounds with a large volume per atom in our tests, it missed measured formation enthalpies by 0.06 eV per atom and volumes by 1.7% on average."}, "notes": ["A learned potential took the relaxation's first steps, and DFT finished it. No distortion of lower symmetry was looked for, except any that an order of spins or orbitals brings, so the crystal may be unstable against one.", "The values with spin–orbit coupling rest on a further run, with no atom moved. All the others leave it out. In our tests on six compounds, our DFT code and VASP differed by 0.01 eV per atom on average in the coupling's effect on the formation energy.", "The hull is built from a list of measured and predicted phases of these elements, in the same method. Most of those were relaxed by a learned potential and then loosely by DFT, which in a few left the potential's cell as it was.", "Our list of phases has no other structure of this formula, so none was compared.", "Nearly all the compounds of At from which the hull is built are copies of like elements' compounds, so a missing competing phase is likelier than usual.", "Spin–orbit coupling, left out unless a result names it, is strong in At. In our r²SCAN tests it raised four astatides' formation energies by 0.2 eV per At atom, lowered KAtF₄'s by as much, and narrowed the astatides' gaps by up to 0.9 eV.", "Astatine has no stable isotope, so this crystal is radioactive.", "Its two gaps alone don't show whether spin–orbit coupling has inverted the bands.", "With spin–orbit coupling a gap in r²SCAN+rVV10 is usually too narrow, unless the bands are inverted, so it needn't be nearer the real one than the gap without."], "caution": "Some of these results are doubtful; see the notes after them.", "values": {"formation_energy_eV_per_atom": -0.289, "energy_above_hull_meV_per_atom": 0, "band_gap_eV": 0.96, "gap_is_direct": true, "least_direct_gap_eV": 0.96, "density_g_per_cm3": 7.01, "volume_Å3_per_atom": 40.23, "magnetic_order": "none", "formation_energy_with_spin_orbit_eV_per_atom": -0.205, "band_gap_with_spin_orbit_eV": 0.37, "least_direct_gap_with_spin_orbit_eV": 0.37, "dimensions_of_bonding": 3, "is_polar": false, "nearest_neighbours_Å": {"Cu–At": 2.68, "In–At": 2.85}, "neighbours": {"Cu": "4 At at 2.68 Å [CuAt₄ tetrahedron, angles 107 to 115°]", "In": "4 At at 2.85 Å [InAt₄ tetrahedron]", "At": "1 Cu at 2.68 Å and 1 In at 2.85 Å (Cu–At–In 105°)"}, "lowest_mixture_of_other_formulas": [{"formula": "InAt3", "space_group": "C2/m", "share_of_atoms": 0.667, "formation_energy_eV_per_atom": -0.417, "structure_is_by_analogy": true}, {"formula": "Cu3At4", "space_group": "P-43m", "share_of_atoms": 0.292, "formation_energy_eV_per_atom": -0.02, "structure_is_by_analogy": true}, {"formula": "Cu", "share_of_atoms": 0.042}], "energy_above_that_mixture_meV_per_atom": -5}, "structure": {"cell": {"a": 6.282, "c": 12.231}, "sites": [["Cu", "2a", 0, 0, 0], ["In", "2c", 0, 0.5, 0.25], ["At", "8g", 0.2407, 0.2689, 0.8825]], "relaxed_in": "r²SCAN+rVV10", "before_relaxation": {"source": "a guess, made by putting other elements into another crystal's structure, with its cell estimated from like compounds, by learned potentials and a fit to DFT's volumes", "space_group": "I-4", "cell": {"a": 6.543, "c": 11.801}, "sites": [["Cu", "2a", 0, 0, 0], ["In", "2c", 0, 0.5, 0.25], ["At", "8g", 0.2364, 0.2586, 0.883]]}}, "notes_on_the_results": {"notes": ["The formation energy is relative to fcc Cu, fcc In and solid At₂ (a calculated form, as the solid has never been made).", "The relaxed crystal is itself among the listed phases, one built by analogy with a form of CuGaI₄.", "No moments survive from a start with parallel spins.", "The band gap is direct, at Γ.", "At its size, the gap in r²SCAN+rVV10 is typically 20 to 40% too narrow, by our tests, and can be under half the real one."]}, "run_times": {"relaxation_and_ground_state": ["The learned potential PET-MAD, first guess at the structure, which DFT may not use (6 atoms): 16 s on 4 vCPUs (AMD EPYC).", "Our DFT code, r²SCAN+rVV10 single point, 3 runs (6 atoms): from 20 s (4×4×4 k-mesh) to 47 s (36 k-points, spin-polarised) on 4 vCPUs (AMD EPYC), summing to 99 s.", "Our DFT code, r²SCAN+rVV10 relaxation, unconverged (6 atoms, 75 k-points, 31 steps): 9.1 min on 4 vCPUs (AMD EPYC).", "Our DFT code, r²SCAN+rVV10 relaxation (6 atoms, 75 k-points, 2 steps): 38 s on 4 vCPUs (AMD EPYC).", "Our DFT code, r²SCAN+rVV10 relaxation (6 atoms, 144 k-points, 8 steps): 93 s on 16 vCPUs (Intel Xeon).", "Our DFT code, r²SCAN+rVV10 single point with band energies, 2 runs (6 atoms, 5×5×5 k-mesh): 25 s (bands at 3 k-points) and 45 s (bands at 80 k-points) on 4 vCPUs (AMD EPYC).", "Our DFT code, r²SCAN+rVV10+SOC single point with band energies, 2 runs (6 atoms, 4×4×4 k-mesh): 51 s (bands at 8 k-points) and 96 s (with a search for the band edges over many further k-points) on 16 vCPUs (Intel Xeon).", "Together these used 1.9 vCPU-hours."]}}